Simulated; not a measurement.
{"film": "amorphous Ga–Zn oxide (Ga:Zn = 5:1)", "defect": "two H in an oxygen vacancy", "series": "Pairs of H in oxygen vacancies in amorphous Ga–Zn oxide (Ga:Zn = 5:1), from site to site", "method": "Plane-wave PAW DFT in our DFT code, at the one k-point (¼, ¼, ¼) and at the film's own fixed lattice. r²SCAN found the structures, with the middle of a smooth cutoff at 330 eV in the searches and then at 540 eV. HSE06, DD-PBE0 and HISS are single points at those structures, at 510 eV. DD-PBE0 has 1/ε∞ = 0.309 of exact exchange, by the film's calculated ε∞, and HISS is a double range-separated hybrid. An even number of electrons was relaxed without spin, and then tested for a lower magnetic state in r²SCAN, but in the hybrids only at saddles with a narrow gap. \"HSE06, relaxed\" is no single point, but has each structure converged again in HSE06. At each charge DFT relaxed starting structures about the site, and for a full shell that stayed there a learned potential proposed more. The lowest form at the site was taken, which needn't be the lowest in the cell. Where hops were searched, it then settled, step by step, into any lower minimum that it reaches with its electrons kept, either over less than 0.2 eV or, if that minimum is no hop away, by a way no higher than its lowest hop. Values are for the settled form unless they say otherwise. At charge 0 only forms with both H on metals were searched, and others may lie lower. At +2, which was searched less widely, the pair is H₂, or one H on metal with a hydroxyl near it. A hop moves an O or H by over 1.5 Å to another site, or changes what an H is bonded to. It keeps any trapped electrons at every minimum and saddle on its way, and in r²SCAN has a barrier back of at least 0.15 eV. Its barrier is r²SCAN's highest saddle over the start, with no zero-point energy or correction for images. Where it has several, those within 0.1 eV of that one were tested too, and some lower ones, as where its prefactor is large. Its rate adds the waiting time over any of them that lengthens the wait by a quarter or more in some method. An untested one may still be the slowest. A rate is along that one way, and counts no time in any minimum but the start. A hop's end may fall further. A single hop may be undone, so these aren't the activation energies of diffusion. Climbing-image nudged elastic bands (NEBs) ran towards the likeliest neighbouring minima. A saddle was sought at each hump, and any that converged was relaxed down both sides, until saddles, or NEBs with no hump, joined the two ends, or a few rounds had run. The lowest hops found are given, with each sort of end in turn. Rates are from harmonic transition-state theory with quantum modes and no thermal expansion, times Skodje and Truhlar's tunnelling factor for a parabolic barrier. A prefactor is one saddle's rate divided by exp(−barrier/kT), so it includes the zero-point energy, which the barrier leaves out. Every method's rate has r²SCAN's prefactor, in which any other mode within 15 cm⁻¹ of zero counts as 15. The modes are the whole cell's, at the lower cutoff. Structures and charges are r²SCAN's. In, Ga and Zn count as bonded to O within 2.65, 2.35 and 2.5 Å, and to H within 2.45, 2.2 and 2.25. A bond to O is broken or made if it passes that by 0.15 Å on both sides. Coordinates are in Å from the O, the vacant site, the H or the middle of two H.", "film's_making": "The film is modelled by 8 cubic, periodic and stoichiometric cells of 174 atoms, with no surface and no hydrogen of their own. A learned potential cooled each from a melt, at 10 K/ps from 1,900 to 700 K, at no pressure. r²SCAN relaxed the cells to zero pressure, though a cube keeps a shear stress of about 1 GPa, and aged them: it put a vacancy (neutral, and +2) or a proton at each O, or a hydride beside each metal atom, relaxed, undid that and relaxed again, and kept any form that was over 0.04 eV lower with no O–O or metal–metal bond. A wider search can still find lower ones. A sputtered or ALD film isn't made so, and its structure may differ.", "known_errors": "At 34 sites r²SCAN's search was repeated with twice the effort and another seed. Of their 50 lowest barriers, 37 stayed within 0.05 eV. The rest moved by a median of 24%, and three several-fold, mostly as the defect began in another form. At the full cutoff and with opposite finite differences, 12 hops' r²SCAN prefactors moved by 0.08 of a decade (root mean square; 20%), but the harmonic approximation itself wasn't tested. Converged again in cells eight times as large, in r²SCAN at the lower cutoff, 61 barriers moved by 0.10 eV (root mean square; 12% of their mean), and most where the defect rearranges the film widely. Nine more had saddles whose filled level lay over r²SCAN's conduction edge or within 0.3 eV of it, and at least four of those ionised. Even with their electrons kept at the defect, the nine fell by 25% on average (17% in HSE06 at those structures), and two by over 75%. At the same structures, 31 r²SCAN barriers differed in VASP by 0.05 eV (root mean square; 6%). Against the RPA at the same structures, 36 barriers of defects with H were on average 12% lower in r²SCAN, and 7 to 8% in HSE06 and DD-PBE0, while HISS's scattered by 12%. For 24 of bare vacancies, the root mean square difference was 5% in HSE06 and DD-PBE0, 10% in r²SCAN and 14% in HISS.", "lab_check": "We found no measured barrier or rate that is known to be this defect's, so these values are unchecked. Models of films' anneals and transistors' drift that were built on like calculations have missed their tests against measurements.", "cell": {"atoms": "Ga60 Zn12 O102", "side_Å": 12.83, "film's_density_g/cm³": 5.2}, "site": "cell 3, site 162 (Ga3), an O that was chosen at random, apart from its cell's others", "charges": [{"charge": "0", "start": {"vacant_O_site_in_the_perfect_film": {"its_metals_(and_how_many_O_each_has)": "Ga at 1.87 Å (5 O), Ga at 1.93 Å (5 O), Ga at 1.95 Å (5 O)", "Bader_charge_e": -1.34, "electron's_potential_energy_over_the_mean_at_O_eV": 0.28}, "hydrogen_is": "two H on metals", "hydrogen": [{"nearest_O_Å": 2.4, "its_metals": "Ga at 1.71 Å (5 O), Ga at 1.82 Å (4 O)", "other_H_Å": 4.074, "Bader_charge_e": -0.49}, {"nearest_O_Å": 2.394, "its_metals": "Ga at 1.74 Å (4 O), Ga at 1.74 Å (4 O)", "other_H_Å": 4.074, "Bader_charge_e": -0.49}]}, "search": "61 relaxations at neighbouring places, 35 NEBs and 39 saddles", "ionising": "It can give electrons to the conduction band, as it becomes one H on metal and a hydroxyl. In r²SCAN the lowest such way found has its top 2.22 eV over the start. That is only an upper bound, and has no rate, since the band lies well over its true edge at this k-point.", "hops": [{"hop": "H moves among the metals", "saddles_on_the_way": 1, "H_moves_Å": [2.95, 2.52], "film's_change": {"furthest_move": "O by 2.12 Å", "move_over_0.5_Å": "4 O, 1 Zn and 1 Ga", "bonds_broken": "2 Ga–O and 3 Zn–O", "bonds_made": "2 Ga–O and 1 Zn–O"}, "saddle": {"its_unstable_mode_moves_most": "O", "hydrogen": [{"nearest_O_Å": 2.247, "its_metals": "Zn at 1.71 Å (3 O), Ga at 1.76 Å (4 O)", "other_H_Å": 4.509, "Bader_charge_e": -0.46}, {"nearest_O_Å": 2.441, "its_metals": "Ga at 1.68 Å (4 O), Ga at 1.85 Å (4 O)", "other_H_Å": 4.509, "Bader_charge_e": -0.5}], "moving_O's_metals": "Zn at 1.86 Å (4 O), Ga at 1.93 Å (5 O), Zn at 1.93 Å (4 O)", "atoms_within_3.5_Å_of_the_moving_O_xyz": "O 0.00 0.00 0.00; Zn -1.71 -0.01 -0.74; Ga -0.08 -1.22 1.49; Zn 1.38 1.32 -0.30; O -1.74 -1.70 0.54; Ga 1.35 -1.76 -1.19; O 2.44 -0.24 -1.02; O 1.19 -2.37 0.68; O 1.16 -0.22 2.54; O 1.49 2.26 1.39; Ga 0.38 1.46 2.70; O 0.40 2.93 -1.19; O -1.47 0.44 2.86; O 0.18 -1.57 -2.92; Zn -1.05 -3.16 -0.53; O -3.09 1.36 -0.54", "imaginary_wavenumber_cm⁻¹": 75}, "end": {"hydrogen_is": "two H on metals", "hydrogen": [{"nearest_O_Å": 2.633, "its_metals": "Ga at 1.60 Å (4 O), Ga at 2.03 Å (4 O)", "other_H_Å": 4.871, "Bader_charge_e": -0.44}, {"nearest_O_Å": 2.442, "its_metals": "Ga at 1.63 Å (5 O)", "other_H_Å": 4.871, "Bader_charge_e": -0.48}]}, "end_over_the_start_eV": {"r²SCAN": 0.31, "HSE06": 0.31, "DD-PBE0": 0.31, "HISS": 0.31, "HSE06, relaxed": 0.3}, "barrier_eV": {"r²SCAN": 1.15, "HSE06": 1.11, "DD-PBE0": 1.09, "HISS": 1.0, "HSE06, relaxed": 1.11}, "barrier's_range_across_methods": {"eV": 0.15, "percent_of_their_mean": 14}, "zero-point_change_eV": 0.03, "rates": {"100 °C": {"prefactor_THz": 3.4, "log10_of_the_rate_per_second": {"r²SCAN": -3.0, "HSE06": -2.5, "DD-PBE0": -2.1, "HISS": -1.0, "HSE06, relaxed": -2.5}, "range_in_decades": 2.0, "H's_rate_over_D's": 1.0}, "250 °C": {"prefactor_THz": 4.4, "log10_of_the_rate_per_second": {"r²SCAN": 1.5, "HSE06": 1.9, "DD-PBE0": 2.2, "HISS": 3.0, "HSE06, relaxed": 1.9}, "range_in_decades": 1.4, "H's_rate_over_D's": 1.0}, "400 °C": {"prefactor_THz": 4.8, "log10_of_the_rate_per_second": {"r²SCAN": 4.1, "HSE06": 4.3, "DD-PBE0": 4.6, "HISS": 5.2, "HSE06, relaxed": 4.4}, "range_in_decades": 1.1, "H's_rate_over_D's": 1.0}}}, {"hop": "from two H on metals to one H on metal and a hydroxyl", "saddles_on_the_way": 2, "H_moves_Å": [0.75, 2.38], "film's_change": {"furthest_move": "Zn by 1.22 Å", "move_over_0.5_Å": "1 Zn and 5 O", "bonds_broken": "3 Ga–O and 2 Zn–O", "bonds_made": "1 Ga–O and 1 Zn–O"}, "saddle": {"its_unstable_mode_moves_most": "H", "hydrogen": [{"nearest_O_Å": 2.5, "its_metals": "Ga at 1.58 Å (4 O)", "other_H_Å": 3.973, "Bader_charge_e": -0.42}, {"nearest_O_Å": 1.422, "next_O_Å": 2.51, "between_those_O_Å": 2.74, "nearest_O's_metals": "Ga at 1.81 Å (4 O), Ga at 1.90 Å (6 O)", "its_metals": "Ga at 1.65 Å (3 O)", "other_H_Å": 3.973, "Bader_charge_e": 0.01}], "atoms_within_3.5_Å_of_the_moving_H_xyz": "H 0.00 0.00 0.00; O 0.30 1.23 -0.65; Ga 0.17 -0.38 1.60; Ga 0.18 0.54 -2.32; O 1.59 0.89 1.73; O -1.17 1.04 2.16; Ga 1.70 2.11 0.27; O -1.54 -0.25 -2.27; Zn 1.35 -2.35 -1.01; O 1.38 -0.92 -2.38; Ga -2.31 -1.54 -1.01; O -3.03 0.04 -0.24; O 2.55 -1.80 0.47; Ga -2.83 0.55 1.49; O -0.34 -3.26 -0.68; O 0.12 -1.34 3.19", "imaginary_wavenumber_cm⁻¹": 1113}, "end": {"hydrogen_is": "one H on metal and a hydroxyl", "hydrogen": [{"nearest_O_Å": 2.588, "its_metals": "Ga at 1.60 Å (4 O)", "other_H_Å": 5.375, "Bader_charge_e": -0.44}, {"nearest_O_Å": 0.974, "next_O_Å": 1.88, "between_those_O_Å": 2.79, "nearest_O's_metals": "Ga at 1.86 Å (4 O), Ga at 1.97 Å (6 O)", "other_H_Å": 5.375, "Bader_charge_e": 0.61}], "trapped_electrons": {"of_the_highest_filled_level": "Ga with 3 O has 40% (and gains 1.12 e), Zn with 4 O has 4% (and gains 0.04 e)", "closest_of_those_metals": "Ga–Zn at 3.13 Å, against 3.45 in the perfect film"}}, "end_over_the_start_eV": {"r²SCAN": 0.64, "HSE06": 0.54, "DD-PBE0": 0.54, "HISS": 0.57, "HSE06, relaxed": 0.54}, "barrier_eV": {"r²SCAN": 1.3, "HSE06": 1.33, "DD-PBE0": 1.33, "HISS": 1.32, "HSE06, relaxed": 1.32}, "barrier's_range_across_methods": {"eV": 0.04, "percent_of_their_mean": 3}, "zero-point_change_eV": -0.05, "rates": {"100 °C": {"prefactor_THz": 470.0, "log10_of_the_rate_per_second": {"r²SCAN": -2.8, "HSE06": -3.3, "DD-PBE0": -3.3, "HISS": -3.2, "HSE06, relaxed": -3.2}, "range_in_decades": 0.5, "H's_rate_over_D's": 2.9}, "250 °C": {"prefactor_THz": 250.0, "log10_of_the_rate_per_second": {"r²SCAN": 1.9, "HSE06": 1.6, "DD-PBE0": 1.6, "HISS": 1.6, "HSE06, relaxed": 1.6}, "range_in_decades": 0.4, "H's_rate_over_D's": 1.9}, "400 °C": {"prefactor_THz": 210.0, "log10_of_the_rate_per_second": {"r²SCAN": 4.6, "HSE06": 4.4, "DD-PBE0": 4.3, "HISS": 4.4, "HSE06, relaxed": 4.4}, "range_in_decades": 0.3, "H's_rate_over_D's": 1.7}}}, {"hop": "from two H on metals to H₂", "saddles_on_the_way": 2, "H_moves_Å": [1.04, 4.25], "film's_change": {"furthest_move": "Zn by 1.34 Å", "move_over_0.5_Å": "1 Zn, 3 Ga and 4 O", "bonds_broken": "3 Ga–O and 2 Zn–O", "bonds_made": "1 Ga–O and 1 Zn–O"}, "saddle": {"its_unstable_mode_moves_most": "H", "hydrogen": [{"nearest_O_Å": 2.372, "its_metals": "Ga at 1.78 Å (4 O)", "other_H_Å": 0.9, "Bader_charge_e": -0.28}, {"nearest_O_Å": 2.138, "its_metals": "Ga at 2.01 Å (3 O), Ga at 2.01 Å (4 O)", "other_H_Å": 0.9, "Bader_charge_e": 0.09}], "atoms_within_3.5_Å_of_the_moving_H_xyz": "H 0.00 0.00 0.00; H 0.07 -0.84 0.31; Ga 0.04 1.96 -0.42; Ga -1.49 -1.27 -0.44; O -0.13 0.85 1.96; O -0.42 -1.24 -2.06; Zn 1.23 -0.25 -2.38; O 2.52 0.30 -0.97; Zn -1.15 -0.70 2.64; O -2.39 -1.27 1.27; Ga 1.52 0.64 2.66; O -3.03 -0.40 -1.02; Ga 3.20 -0.95 0.18; O 1.51 3.01 0.27; O 2.76 -0.67 1.97; O -1.26 3.20 0.48", "imaginary_wavenumber_cm⁻¹": 591}, "end": {"hydrogen_is": "H₂", "hydrogen": [{"nearest_O_Å": 2.373, "other_H_Å": 0.749, "Bader_charge_e": -0.02}, {"nearest_O_Å": 2.525, "other_H_Å": 0.749, "Bader_charge_e": 0.0}], "trapped_electrons": {"of_the_highest_filled_level": "Ga with 3 O has 19% (and gains 0.63 e), Ga with 4 O has 18% (and gains 0.61 e)", "closest_of_those_metals": "Ga–Ga at 2.53 Å, against 3.39 in the perfect film"}}, "end_over_the_start_eV": {"r²SCAN": 0.83, "HSE06": 0.86, "DD-PBE0": 0.89, "HISS": 0.92, "HSE06, relaxed": 0.86}, "barrier_eV": {"r²SCAN": 1.97, "HSE06": 1.97, "DD-PBE0": 1.98, "HISS": 1.99, "HSE06, relaxed": 1.97}, "barrier's_range_across_methods": {"eV": 0.02, "percent_of_their_mean": 1}, "zero-point_change_eV": -0.02, "rates": {"100 °C": {"prefactor_THz": 16.0, "log10_of_the_rate_per_second": {"r²SCAN": -13.4, "HSE06": -13.4, "DD-PBE0": -13.6, "HISS": -13.7, "HSE06, relaxed": -13.5}, "range_in_decades": 0.3, "H's_rate_over_D's": 1.7}, "250 °C": {"prefactor_THz": 14.0, "log10_of_the_rate_per_second": {"r²SCAN": -5.8, "HSE06": -5.8, "DD-PBE0": -6.0, "HISS": -6.1, "HSE06, relaxed": -5.9}, "range_in_decades": 0.2, "H's_rate_over_D's": 1.5}, "400 °C": {"prefactor_THz": 14.0, "log10_of_the_rate_per_second": {"r²SCAN": -1.6, "HSE06": -1.6, "DD-PBE0": -1.7, "HISS": -1.8, "HSE06, relaxed": -1.6}, "range_in_decades": 0.2, "H's_rate_over_D's": 1.4}}}]}], "note_on_the_runs": "A run of rough relaxations has up to four, with the time of all and the steps of the longest.", "run_times": ["rough r²SCAN relaxations of a search, in our DFT code, 16 runs (175 atoms): 622 to 5,019 s each on 4 vCPUs (AMD EPYC, AMD EPYC 9755, Intel Xeon).", "rough r²SCAN bands, with their saddles and descents, in our DFT code, 14 runs (175 atoms): 536 to 10,676 s each on 4 vCPUs (AMD EPYC, Intel Xeon).", "rough r²SCAN bands, with their saddles and descents, in our DFT code, 6 runs (175 atoms): 164 to 968 s each on 8 vCPUs (AMD EPYC, AMD EPYC 9755, Intel Xeon).", "rough r²SCAN bands, with their saddles and descents, in our DFT code, 15 runs (175 atoms): 14 to 88 s each on one H100.", "r²SCAN saddle search and single point, in our DFT code, 4 runs (175 atoms): 14 to 23 s each on one H100.", "single points in HSE06, DD-PBE0, HISS, with the search for lower states, in our DFT code, 6 runs (175 atoms): 38 to 54 s each on one H100.", "HSE06 saddle search and single point, in our DFT code, 3 runs (175 atoms): 23 to 29 s each on one H100.", "r²SCAN relaxation and single point, in our DFT code, 3 runs (175 atoms): 12 to 18 s each on one H100.", "HSE06 relaxation and single point, in our DFT code, 3 runs (175 atoms): 23 to 24 s each on one H100.", "the whole cell's rough r²SCAN force constants, by finite differences, in our DFT code, 4 runs (175 atoms): 171 to 212 s each on one H100."]}